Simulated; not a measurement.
{"formula": "Ti4CrCo10Ge5", "space_group": "R-3m", "property": "magnetocrystalline anisotropy and orbital moments", "method": {"name": "r²SCAN with spin–orbit coupling, in the projected form, by second variation, summed by tetrahedra", "program": "dft", "known_error": "On 20 ferromagnetic metals in our tests, given their measured structures and orders, it had the measured easy direction for 16 and the anisotropy constant within a factor of two for 10, but another order can reverse its sign. r²SCAN has no unique form for spins that can tilt. On 60 random magnets with small cells, in the DFT code but with smearing, older PAW data and coarser k-meshes, the spin–orbit part in its multicollinear form, which we trust less, differed from the projected form's by a median of 21%, and had the other sign for 6. In the projected form, second variation came within 10% of self-consistent runs for 56 of the 58 of those that had both."}, "notes": ["The anisotropy is for 0 K, and includes the dipolar energy. We haven't tested the orbital moments against measurements.", "An element's sites are numbered as they come in the structure.", "The remaining notes are on the crystal's structure and ground state.", "r²SCAN can give a metal moments that are too large, or that the real one lacks, and can choose the wrong order."], "caution": "Some of these results are doubtful; see the notes after them.", "values": {"anisotropy_constant_MJ_per_m3": 0.011, "anisotropy_energy_meV_per_magnetic_atom": 0.0015, "easy_axis": "c", "direction_is_clear_of_the_k_point_error": false, "spin_magnetisation_T": 0.58, "orbital_moments_μB": {"spins along c": {"Ti1": -0.01, "Ti2": -0.011, "Cr": -0.009, "Co1": 0.028, "Co2": 0.03, "Co3": 0.028, "Co4": 0.025, "Co5": 0.029}, "spins along a": {"Ti1": -0.01, "Ti2": -0.01, "Cr": -0.006, "Co1": 0.027, "Co2": 0.03, "Co3": 0.029, "Co4": 0.026, "Co5": 0.029}}}, "structure": {"cell": {"a": 4.089, "c": 50.053}, "sites": [["Ti", "6c", 0, 0, 0.2002], ["Ti", "6c", 0, 0, 0.3993], ["Cr", "3a", 0, 0, 0], ["Co", "6c", 0, 0, 0.0498], ["Co", "6c", 0, 0, 0.1499], ["Co", "6c", 0, 0, 0.2504], ["Co", "6c", 0, 0, 0.3501], ["Co", "6c", 0, 0, 0.4498], ["Ge", "3b", 0, 0, 0.5], ["Ge", "6c", 0, 0, 0.0995], ["Ge", "6c", 0, 0, 0.301]], "relaxed_in": "r²SCAN", "starting_structure": "a guess, made by putting other elements into another crystal's structure, and relaxing or resizing it with learned potentials"}, "ground_state": {"method": "r²SCAN", "program": "dft", "energy_above_hull_meV_per_atom": 0, "magnetic_order": "ferromagnetic"}, "notes_on_the_results": {"notes": ["Spin–orbit coupling is added to the collinear state by second variation. In r²SCAN the spin moments within atomic spheres are Ti1 −0.19, Ti2 −0.20, Cr 2.43, Co1 1.12, Co2 1.19, Co3 1.15, Co4 1.05, Co5 1.17, Ge1 0.03, Ge2 0.03 μB. The magnetic atoms are taken to be those of Cr, Co1, Co2, Co3, Co4 and Co5.", "The easy axis comes out as c. Spins at right angles to it, along a, cost 0.0015 meV per magnetic atom more, so K = 0.0107 MJ/m³, to within about 0.0074 from the k-points and how they are summed. K is too near its error, so which direction is easier isn't settled.", "In meV per magnetic atom, the energy along a less that along c is made of +0.0062 from spin–orbit coupling in second variation with smearing, −0.0020 from removing the smearing and −0.0028 from the dipolar fields between the atoms (without a sample's shape). Half the change in each element's spin–orbit energy is Ti +0.0007, Cr +0.0004, Co +0.0056, Ge −0.0003. That splits what two elements cause together equally between them, and would add up to the first part if second order were exact.", "Orbital moments are means over a site's atoms, projected on orthogonalised (Löwdin) atomic orbitals, in second variation, and positive where parallel to the atom's spin.", "The anisotropy field 2|K|/M would be 0.046 T and the hardness 0.20, but no field, magnetic hardness or energy product is given as a value, since K's sign isn't settled.", "The dipolar part is summed over the spin density of the run without spin–orbit coupling. It leaves out each atom's field on itself, taking an atom to be all the points that lie nearest to it.", "In its projected form, r²SCAN sees the spin density only along the direction that is being tested, so a tilt of the spins away from that direction has no exchange field.", "The finest k-mesh has 1,568 points. The directions' energies are summed on it by tetrahedra, which have no smearing but converge more slowly with the k-mesh. The density, the spin and orbital moments and the elements' shares have a Gaussian smearing of 0.1 eV. The PAW data and the cutoff, of 561 eV, are the defaults of the DFT code."]}, "run_times": {"this_property": ["r²SCAN single point (20 atoms, 196 k-points, spin-polarised): 21 s on 8 vCPUs (Intel Xeon).", "NumPy and SciPy, dipolar sum over the spin density: 6 s on 8 vCPUs (Intel Xeon).", "r²SCAN single point with force-theorem magnetic anisotropy, continued from the converged state, 2 runs (20 atoms, 196 k-points, spin-polarised): 64 s and 3.9 min (1,568-point k-mesh for the non-self-consistent bands) on 8 vCPUs (Intel Xeon).", "Together these used 44 vCPU-minutes."]}}